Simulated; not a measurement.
{"material": "P2₁/m V₂O₅(001) on I-42d AgGaTe₂(101)", "family": "junctions of semiconductors and insulators", "design": {"substrate": "AgGaTe2", "film": "V2O5", "fit": 1}, "method": "One abrupt interface between two stoichiometric slabs in vacuum, at 0 K, with the film strained to the substrate. Each crystal was relaxed beforehand in r²SCAN+rVV10 in VASP. The learned potential PET-MAD ranked its faces and endings, and with D3 chose the arrangement, and but for a ferromagnet set the film's thinning and inner displacements and each slab's far face, which DFT holds as they are. r²SCAN+rVV10 in our DFT code (PAW, 480 eV, dipole correction) relaxed up to 6 Å on each side of the interface, and the same atoms of each slab alone, for up to three pairs of endings. The values are those of the pair with the highest work of separation less what its two cuts cost in the potential. Band edges are those of the unstrained bulk crystals in HSE06, plus any spin–orbit shift from r²SCAN in VASP, lined up by the atoms' potentials in each slab's middle, and followed to the interface along any field there.", "check_against_measurements": {"summary": "The valence offsets were compared with published measurements on 103 pairs, whatever face was measured, and the conduction offsets on 40, many of them derived from measured gaps. They were 0.91 and 0.93 eV off (root mean square). Half of the valence offsets were within 0.38 eV, but 19 missed by over 1 eV, and the worst by 3.9 eV. Sorted afterwards, those with a face that is said to be made neutral by a partly filled plane, or with a warning of a field, did no better than predicting no change, and those with a gap of over 6 eV were about 1.2 eV off. The work and the dipole are unchecked. About a fifth of the library was added after this comparison: most of its magnets, ordered alloys and semimetals, every crystal of over 24 atoms, and those with Pr, Nd or a noble gas.", "properties": {"valence offset": {"bar": "missed, with a mean error in a change of 0.92 eV, against a bar of 0.35 and 1.76 for predicting no change", "least_change_taken_as_resolved": "0.95 eV"}, "conduction offset": {"bar": "missed, with a mean error in a change of 0.70 eV, against a bar of 0.35 and 1.42 for predicting no change", "least_change_taken_as_resolved": "0.95 eV"}}}, "known_limit": "Where a line on other endings gives only their values, their warnings weren't printed. Such an ending may have a field, charge in its bands, next to no gap or rearranged atoms, as about half of those in a test of junctions did. Our DFT code often warns that a k-mesh, which is shifted off Γ, lacks the crystal's symmetry. For 107 bulk crystals with that warning, the HSE06 gaps were within 0.1 eV of VASP's. Its effect on the slabs is untested.", "warnings": ["Nothing tests whether the two crystals would react, or whether this interface could be grown. Other faces, endings or oxygen contents can give very different values."], "caution": "Some of these results are doubtful; see the notes after them.", "substrate": {"formula": "AgGaTe2", "space_group": "I-42d", "lattice_lengths_A": [6.32, 6.32, 12.068], "face": "(101)", "cells_in_the_ending": 1, "outer_planes_before_relaxing": "Te, Ga at 0.6 Å, Te at 1.3 Å, Ga at 2.0 Å", "hse06_gap_eV": 1.06, "spin_orbit_coupling_included": true, "bare_ionisation_energy_eV": 5.22, "bare_electron_affinity_eV": 4.16}, "film": {"formula": "V2O5", "space_group": "P2_1/m", "lattice_lengths_A": [6.248, 3.549, 6.996], "face": "(001)", "cells_in_the_ending": 1, "outer_planes_before_relaxing": "O, VO at 1.5 Å, O₂ at 2.2 Å, V at 2.8 Å", "hse06_gap_eV": 2.83, "spin_orbit_coupling_included": false, "bare_ionisation_energy_eV": 9.77, "bare_electron_affinity_eV": 6.94}, "fit": "4 cells of V₂O₅(001) on 2 of AgGaTe₂(101), with [100] along [010], in 86.1 Å² and 232 atoms; the film is strained by +1.1% and −4.0% in the plane and +3.4% along its normal", "values": {"valence_offset_eV": -2.6, "conduction_offset_eV": -0.82, "work_of_separation_J_per_m2": 0.28, "shortest_distance_across_A": 1.97, "interface_dipole_eV": 1.95, "alignment": "staggered (type II), with the lower conduction edge in V₂O₅ and the higher valence edge in AgGaTe₂"}, "standard_errors": {"work_of_separation_J_per_m2": 0.01, "valence_offset_eV": 0.2, "conduction_offset_eV": 0.2, "interface_dipole_eV": 0.07, "shortest_distance_across_A": 0.19}, "definitions": {"valence_offset_eV": "The film's valence edge less the substrate's.", "conduction_offset_eV": "The film's conduction edge less the substrate's.", "work_of_separation_J_per_m2": "The energy to part the interface into two relaxed slabs, with the film still strained.", "shortest_distance_across_A": "The shortest distance between an atom of the substrate and one of the film.", "interface_dipole_eV": "How far joining raises the film's levels against the substrate's, from where a common vacuum level puts them.", "standard_errors": "Rough allowances for tied endings, a field in a slab or charge in r²SCAN's bands. They aren't statistical, and leave out the method's own error."}, "search": ["the learned potential PET-MAD, with D3's dispersion, relaxed 64 placings of 2 pairs of endings, and has a work of separation of 0.40 J/m² for this one", "AgGaTe₂ ends, before relaxing and in one cell of its face, in Te, Ga at 0.6 Å, Te at 1.3 Å, Ga at 2.0 Å", "V₂O₅ ends, before relaxing and in one cell of its face, in O, VO at 1.5 Å, O₂ at 2.2 Å, V at 2.8 Å"], "other_endings": ["in the same DFT with AgGaTe₂ ending in Ag, Te at 0.7 Å, Ag at 1.4 Å, Te at 2.2 Å, which ranks 0.01 J/m² behind: valence offset −2.58 eV, conduction offset −0.80 eV, dipole +2.09 eV and work of separation 0.27 J/m²", "another pair of endings ties with the first, in this ranking or in the potential's alone, so its values could have come first"], "bonding": "shortest distance across 1.97 Å (O–Ga, the film's atom first); contacts within 1.17 times their covalent radii and 0.7 Å of both atoms' shortest: O–Ga 1.2 per nm² at 1.97 Å", "structure": {"cell_A": [[6.32, 0.0, 0.0], [0.0, 13.622, 0.0], [0.0, 0.0, 57.6]], "symbols": "Ag Te Ag Te Ga Te Ga Te Ag Te Ag Te Ga Te Ga Te Ag Te Ag Te Ga Te Ga Te Ag Te Ag Te Ga Te Ga Te Ag Te Ag Te Ga Te Ga Te Ag Te Ag Te Ga Te Ga Te Ag Te Ag Te Ga Te Ga Te Ag Te Ag Te Ga Te Ga Te O O V O O V O O V O O V O O O O V O O V O O V O O V O O O O V O O V O O V O O V O O O O V O O V O O V O O V O O O O V O O V O O V O O V O O O O V O O V O O V O O V O O O O V O O V O O V O O V O O O O V O O V O O V O O V O O O O V O O V O O V O O V O O O O V O O V O O V O O V O O O O V O O V O O V O O V O O O O V O O V O O V O O V O O", "substrate_atoms": 64, "positions_from_the_learned_potential_A": [[6.15, 2.56, 7.4], [4.11, 4.02, 6.67], [5.97, 5.41, 8.1], [1.73, 1.2, 8.58], [3.24, 3.36, 9.03], [1.73, 5.39, 9.85], [0.01, 0.7, 10.53], [4.75, 2.71, 11.11], [6.32, 4.83, 11.93], [1.47, 0.09, 12.63], [3.16, 2.15, 13.33], [1.58, 4.28, 14.13], [3.16, 6.29, 14.73], [4.85, 1.55, 15.43], [6.32, 3.62, 16.13], [4.74, 5.64, 16.73], [3.16, 0.95, 17.53], [1.47, 3.02, 18.23], [3.16, 5.09, 18.93], [4.74, 0.4, 19.73], [6.32, 2.41, 20.33], [4.85, 4.48, 21.03], [6.32, 6.55, 21.73], [1.58, 1.76, 22.33], [3.19, 3.85, 23.2], [1.4, 5.88, 23.8], [0.13, 1.2, 24.66], [4.66, 3.22, 25.43], [6.18, 5.31, 25.9], [1.59, 0.56, 26.9], [2.89, 2.8, 27.41], [1.43, 4.86, 27.84], [3.0, 9.37, 7.4], [0.95, 10.84, 6.67], [2.81, 12.22, 8.1], [4.89, 8.01, 8.58], [0.09, 10.17, 9.03], [4.89, 12.2, 9.85], [3.17, 7.51, 10.53], [1.59, 9.52, 11.11], [3.16, 11.64, 11.93], [4.63, 6.9, 12.63], [6.32, 8.97, 13.33], [4.74, 11.09, 14.13], [6.32, 13.1, 14.73], [1.69, 8.36, 15.43], [3.16, 10.43, 16.13], [1.58, 12.45, 16.73], [6.32, 7.76, 17.53], [4.63, 9.83, 18.23], [0.0, 11.9, 18.93], [1.58, 7.21, 19.73], [3.16, 9.22, 20.33], [1.69, 11.29, 21.03], [3.16, 13.36, 21.73], [4.74, 8.57, 22.33], [6.3, 10.73, 23.19], [4.62, 12.84, 23.82], [3.21, 7.8, 24.51], [1.83, 10.12, 25.18], [3.2, 12.3, 26.04], [4.76, 7.37, 26.73], [5.98, 9.6, 26.46], [5.14, 11.67, 27.64], [6.02, 1.09, 50.93], [1.94, 1.1, 49.54], [0.07, 1.1, 49.42], [0.03, 13.02, 48.74], [4.46, 1.1, 48.72], [2.94, 1.1, 48.15], [2.64, 13.02, 47.59], [0.8, 1.11, 47.1], [0.48, 13.03, 46.56], [5.28, 13.03, 46.0], [3.39, 1.09, 45.94], [3.34, 12.99, 45.27], [1.49, 13.03, 45.16], [6.02, 1.18, 43.69], [3.68, 12.95, 43.75], [1.89, 1.1, 42.28], [0.04, 1.12, 42.16], [6.31, 13.01, 41.48], [4.41, 1.02, 41.47], [2.9, 1.12, 40.88], [2.59, 13.04, 40.32], [0.74, 1.09, 39.88], [0.43, 13.01, 39.33], [5.24, 13.11, 38.74], [3.35, 1.12, 38.73], [3.3, 13.01, 38.05], [1.45, 13.03, 37.93], [5.98, 1.18, 36.46], [3.64, 12.95, 36.51], [1.86, 1.03, 34.99], [6.31, 1.11, 34.93], [6.27, 13.03, 34.21], [4.4, 1.08, 34.2], [2.88, 1.06, 33.62], [2.63, 12.94, 32.98], [0.72, 1.09, 32.58], [0.34, 13.02, 32.04], [5.15, 13.03, 31.47], [3.28, 1.14, 31.53], [3.17, 13.08, 30.71], [1.34, 13.1, 30.61], [3.57, 13.48, 29.24], [6.02, 4.5, 50.93], [1.94, 4.51, 49.54], [0.07, 4.5, 49.42], [0.03, 2.8, 48.74], [4.46, 4.51, 48.72], [2.94, 4.51, 48.15], [2.64, 2.8, 47.59], [0.8, 4.51, 47.1], [0.48, 2.81, 46.56], [5.28, 2.81, 46.0], [3.39, 4.5, 45.94], [3.34, 2.77, 45.27], [1.49, 2.81, 45.16], [6.02, 4.59, 43.69], [3.68, 2.73, 43.75], [1.89, 4.5, 42.28], [0.04, 4.52, 42.16], [6.31, 2.79, 41.48], [4.41, 4.42, 41.47], [2.9, 4.52, 40.88], [2.59, 2.82, 40.32], [0.74, 4.5, 39.88], [0.43, 2.8, 39.33], [5.24, 2.89, 38.74], [3.35, 4.52, 38.73], [3.3, 2.79, 38.05], [1.45, 2.81, 37.93], [5.98, 4.59, 36.46], [3.64, 2.73, 36.51], [1.86, 4.49, 35.07], [0.01, 4.55, 34.94], [6.29, 2.8, 34.23], [4.41, 4.51, 34.22], [2.88, 4.51, 33.69], [2.57, 2.8, 33.13], [0.73, 4.51, 32.64], [0.36, 2.81, 32.17], [5.2, 2.81, 31.52], [3.3, 4.47, 31.53], [3.17, 2.8, 30.85], [1.42, 2.82, 30.7], [3.59, 2.77, 29.23], [6.02, 7.9, 50.93], [1.94, 7.91, 49.54], [0.07, 7.91, 49.42], [0.03, 6.21, 48.74], [4.46, 7.91, 48.72], [2.94, 7.91, 48.15], [2.64, 6.21, 47.59], [0.8, 7.92, 47.1], [0.48, 6.22, 46.56], [5.28, 6.22, 46.0], [3.39, 7.9, 45.94], [3.34, 6.18, 45.27], [1.49, 6.22, 45.16], [6.02, 7.99, 43.69], [3.68, 6.13, 43.75], [1.89, 7.91, 42.28], [0.04, 7.93, 42.16], [6.31, 6.2, 41.48], [4.41, 7.83, 41.47], [2.9, 7.93, 40.88], [2.59, 6.22, 40.32], [0.74, 7.91, 39.88], [0.43, 6.2, 39.33], [5.24, 6.3, 38.74], [3.35, 7.93, 38.73], [3.3, 6.2, 38.05], [1.45, 6.22, 37.93], [5.98, 7.99, 36.46], [3.64, 6.13, 36.51], [1.87, 8.01, 35.0], [0.01, 7.98, 34.94], [6.32, 6.24, 34.27], [4.41, 7.95, 34.19], [2.89, 7.97, 33.62], [2.57, 6.22, 33.15], [0.72, 7.96, 32.61], [0.41, 6.23, 32.15], [5.2, 6.22, 31.6], [3.28, 7.92, 31.55], [3.27, 6.21, 30.92], [1.42, 6.22, 30.74], [3.71, 6.16, 29.42], [6.02, 11.31, 50.93], [1.94, 11.32, 49.54], [0.07, 11.31, 49.42], [0.03, 9.62, 48.74], [4.46, 11.32, 48.72], [2.94, 11.32, 48.15], [2.64, 9.62, 47.59], [0.8, 11.32, 47.1], [0.48, 9.62, 46.56], [5.28, 9.62, 46.0], [3.39, 11.31, 45.94], [3.34, 9.59, 45.27], [1.49, 9.63, 45.16], [6.02, 11.4, 43.69], [3.68, 9.54, 43.75], [1.89, 11.32, 42.28], [0.04, 11.33, 42.16], [6.31, 9.61, 41.48], [4.41, 11.23, 41.47], [2.9, 11.33, 40.88], [2.59, 9.63, 40.32], [0.74, 11.31, 39.88], [0.43, 9.61, 39.33], [5.24, 9.7, 38.74], [3.35, 11.33, 38.73], [3.3, 9.6, 38.05], [1.45, 9.63, 37.93], [5.98, 11.4, 36.46], [3.64, 9.54, 36.51], [1.81, 11.34, 35.1], [6.23, 11.36, 34.93], [6.27, 9.66, 34.23], [4.37, 11.34, 34.29], [2.82, 11.33, 33.77], [2.63, 9.73, 33.02], [0.69, 11.33, 32.54], [0.35, 9.63, 32.03], [5.15, 9.63, 31.44], [3.31, 11.33, 30.85], [3.2, 9.55, 30.67], [1.35, 9.57, 30.62], [3.53, 9.2, 29.18]], "relaxed_positions_A": [[6.15, 2.56, 7.4], [4.11, 4.02, 6.67], [5.97, 5.41, 8.1], [1.73, 1.2, 8.58], [3.24, 3.36, 9.03], [1.73, 5.39, 9.85], [0.01, 0.7, 10.53], [4.75, 2.71, 11.11], [6.32, 4.83, 11.93], [1.47, 0.09, 12.63], [3.16, 2.15, 13.33], [1.58, 4.28, 14.13], [3.16, 6.29, 14.73], [4.85, 1.55, 15.43], [6.32, 3.62, 16.13], [4.74, 5.64, 16.73], [3.16, 0.95, 17.53], [1.47, 3.02, 18.23], [3.16, 5.09, 18.93], [4.74, 0.4, 19.73], [6.32, 2.41, 20.33], [4.85, 4.48, 21.03], [6.32, 6.55, 21.73], [1.58, 1.76, 22.33], [3.22, 3.83, 23.19], [1.42, 5.87, 23.79], [0.16, 1.18, 24.66], [4.67, 3.2, 25.44], [6.2, 5.31, 25.87], [1.59, 0.54, 26.92], [2.87, 2.82, 27.39], [1.39, 4.85, 27.87], [3.0, 9.37, 7.4], [0.95, 10.84, 6.67], [2.81, 12.22, 8.1], [4.89, 8.01, 8.58], [0.09, 10.17, 9.03], [4.89, 12.2, 9.85], [3.17, 7.51, 10.53], [1.59, 9.52, 11.11], [3.16, 11.64, 11.93], [4.63, 6.9, 12.63], [6.32, 8.97, 13.33], [4.74, 11.09, 14.13], [6.32, 13.1, 14.73], [1.69, 8.36, 15.43], [3.16, 10.43, 16.13], [1.58, 12.45, 16.73], [6.32, 7.76, 17.53], [4.63, 9.83, 18.23], [0.0, 11.9, 18.93], [1.58, 7.21, 19.73], [3.16, 9.22, 20.33], [1.69, 11.29, 21.03], [3.16, 13.36, 21.73], [4.74, 8.57, 22.33], [6.33, 10.72, 23.2], [4.64, 12.84, 23.82], [3.25, 7.78, 24.52], [1.87, 10.11, 25.18], [3.21, 12.3, 26.02], [4.79, 7.36, 26.74], [6.01, 9.59, 26.43], [5.17, 11.65, 27.63], [5.96, 1.08, 50.91], [1.89, 1.09, 49.53], [0.02, 1.09, 49.41], [-0.02, 13.01, 48.72], [4.4, 1.09, 48.71], [2.88, 1.09, 48.14], [2.58, 13.01, 47.58], [0.74, 1.1, 47.09], [0.42, 13.02, 46.54], [5.22, 13.02, 45.99], [3.33, 1.08, 45.93], [3.29, 12.98, 45.26], [1.44, 13.02, 45.15], [5.96, 1.17, 43.68], [3.63, 12.93, 43.73], [1.84, 1.09, 42.26], [-0.01, 1.11, 42.14], [6.25, 13.0, 41.47], [4.36, 1.0, 41.45], [2.85, 1.11, 40.86], [2.54, 13.02, 40.31], [0.69, 1.08, 39.87], [0.38, 13.0, 39.31], [5.19, 13.1, 38.72], [3.29, 1.1, 38.71], [3.25, 13.0, 38.04], [1.4, 13.02, 37.92], [5.93, 1.17, 36.45], [3.59, 12.93, 36.5], [1.83, 1.03, 34.99], [6.28, 1.11, 34.92], [6.24, 13.03, 34.22], [4.37, 1.08, 34.2], [2.85, 1.07, 33.62], [2.6, 12.95, 32.99], [0.73, 1.09, 32.6], [0.38, 13.03, 32.01], [5.17, 13.04, 31.45], [3.29, 1.15, 31.54], [3.26, 13.08, 30.72], [1.38, 13.09, 30.62], [3.62, 13.45, 29.23], [5.96, 4.49, 50.91], [1.89, 4.5, 49.53], [0.02, 4.49, 49.41], [-0.02, 2.79, 48.72], [4.4, 4.5, 48.71], [2.88, 4.5, 48.14], [2.58, 2.79, 47.58], [0.74, 4.5, 47.09], [0.42, 2.8, 46.54], [5.22, 2.8, 45.99], [3.33, 4.49, 45.93], [3.29, 2.76, 45.26], [1.44, 2.8, 45.15], [5.96, 4.58, 43.68], [3.63, 2.72, 43.73], [1.84, 4.49, 42.26], [-0.01, 4.51, 42.14], [6.25, 2.78, 41.47], [4.36, 4.41, 41.45], [2.85, 4.51, 40.86], [2.54, 2.81, 40.31], [0.69, 4.49, 39.87], [0.38, 2.78, 39.31], [5.19, 2.88, 38.72], [3.29, 4.51, 38.71], [3.25, 2.78, 38.04], [1.4, 2.8, 37.92], [5.93, 4.58, 36.45], [3.59, 2.72, 36.5], [1.83, 4.5, 35.07], [-0.04, 4.54, 34.93], [6.27, 2.8, 34.23], [4.39, 4.51, 34.23], [2.85, 4.51, 33.69], [2.53, 2.8, 33.13], [0.74, 4.51, 32.65], [0.39, 2.81, 32.13], [5.22, 2.81, 31.48], [3.32, 4.47, 31.54], [3.23, 2.81, 30.83], [1.44, 2.83, 30.7], [3.6, 2.79, 29.22], [5.96, 7.89, 50.91], [1.89, 7.9, 49.53], [0.02, 7.9, 49.41], [-0.02, 6.2, 48.72], [4.4, 7.9, 48.71], [2.88, 7.9, 48.14], [2.58, 6.2, 47.58], [0.74, 7.91, 47.09], [0.42, 6.2, 46.54], [5.22, 6.21, 45.99], [3.33, 7.89, 45.93], [3.29, 6.17, 45.26], [1.44, 6.21, 45.15], [5.96, 7.98, 43.68], [3.63, 6.12, 43.73], [1.84, 7.9, 42.26], [-0.01, 7.92, 42.14], [6.25, 6.19, 41.47], [4.36, 7.82, 41.45], [2.85, 7.92, 40.86], [2.54, 6.21, 40.31], [0.69, 7.89, 39.87], [0.38, 6.19, 39.31], [5.19, 6.29, 38.72], [3.29, 7.92, 38.71], [3.25, 6.19, 38.04], [1.4, 6.21, 37.92], [5.93, 7.98, 36.45], [3.59, 6.12, 36.5], [1.84, 8.0, 35.0], [-0.03, 7.97, 34.93], [6.29, 6.24, 34.26], [4.38, 7.94, 34.19], [2.86, 7.97, 33.61], [2.54, 6.22, 33.13], [0.74, 7.96, 32.62], [0.43, 6.23, 32.13], [5.22, 6.22, 31.57], [3.29, 7.92, 31.54], [3.32, 6.2, 30.91], [1.44, 6.21, 30.73], [3.72, 6.13, 29.39], [5.96, 11.3, 50.91], [1.89, 11.31, 49.53], [0.02, 11.3, 49.41], [-0.02, 9.6, 48.72], [4.4, 11.31, 48.71], [2.88, 11.31, 48.14], [2.58, 9.6, 47.58], [0.74, 11.31, 47.09], [0.42, 9.61, 46.54], [5.22, 9.61, 45.99], [3.33, 11.3, 45.93], [3.29, 9.57, 45.26], [1.44, 9.61, 45.15], [5.96, 11.39, 43.68], [3.63, 9.53, 43.73], [1.84, 11.3, 42.26], [-0.01, 11.32, 42.14], [6.25, 9.59, 41.47], [4.36, 11.22, 41.45], [2.85, 11.32, 40.86], [2.54, 9.62, 40.31], [0.69, 11.3, 39.87], [0.38, 9.6, 39.31], [5.19, 9.69, 38.72], [3.29, 11.32, 38.71], [3.25, 9.59, 38.04], [1.4, 9.61, 37.92], [5.93, 11.39, 36.45], [3.59, 9.53, 36.5], [1.8, 11.34, 35.09], [6.19, 11.35, 34.91], [6.24, 9.65, 34.24], [4.34, 11.33, 34.27], [2.78, 11.33, 33.75], [2.59, 9.72, 33.01], [0.69, 11.33, 32.57], [0.39, 9.63, 32.0], [5.18, 9.62, 31.41], [3.33, 11.33, 30.92], [3.29, 9.56, 30.68], [1.39, 9.58, 30.61], [3.59, 9.25, 29.17]], "largest_force_eV_per_A": 0.029}, "notes_on_the_results": {"warnings": ["In r²SCAN's narrower gaps the two crystals' bands overlap, so charge that passes between them may make the offsets too small."]}, "run_times": ["structure search with the learned potential PET-MAD and D3 (232 atoms): 778 s on 16 vCPUs (Intel Xeon).", "r²SCAN+rVV10 potentials and edges of a bulk crystal in our DFT code, 2 runs (8 to 14 atoms): 6 to 8 s each on 16 vCPUs (AMD EPYC).", "HSE06 band edges of a bulk crystal in our DFT code, 2 runs (8 to 14 atoms): 11 to 13 s each on 16 vCPUs (AMD EPYC).", "r²SCAN+rVV10 relaxation of a slab in our DFT code, 5 runs (64 to 232 atoms): 111 to 1,954 s each on 16 vCPUs (AMD EPYC, Intel Xeon).", "r²SCAN+rVV10 single point of a slab in our DFT code, 5 runs (64 to 232 atoms): 48 to 1,371 s each on 16 vCPUs (AMD EPYC, Intel Xeon)."]}